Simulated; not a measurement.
{"series": "added F, on bare ZrN(100)", "what_changes": "the coverage", "about": "These values are gathered from the members' own records, and the series may have further members that aren't given here. A pair of members is compared in the methods that have both. The methods disagree on it if two put it in opposite orders, each by more than any stated margin, and it's otherwise too close to tell if one is within that margin. Signs are counted likewise. A percentage is null where the mean size is within the margin. Agreement between methods doesn't show that they're right.", "quantities": [{"quantity": "the mean energy of 1/2 F₂(g) → F(surface), in eV", "methods_and_checks": ["r²SCAN+rVV10, on the lowest structures that a search on learned potentials and DFT's relaxations found. A mean or a change counts from the starting surface. RPBE and rev-vdW-DF2 are single points on the r²SCAN+rVV10 structures and lattice, and of those only rev-vdW-DF2 has dispersion. The cell keeps the untreated lattice, so a modified layer can be strained. Energies have no zero-point, thermal or spin–orbit terms, and none is a barrier. These values haven't been checked against measurements."], "members": [{"member": "1.2 per nm², or 1/8 for each (1×1) cell of the unreconstructed face", "note": "The added atoms lie on the surface, and break none of its back bonds.", "r²SCAN+rVV10": -5.27, "RPBE": -4.74, "rev-vdW-DF2": -4.92}, {"member": "2.4 per nm², or 1/4 for each (1×1) cell of the unreconstructed face", "note": "The added atoms lie on the surface, and break none of its back bonds.", "r²SCAN+rVV10": -5.24, "RPBE": -4.71, "rev-vdW-DF2": -4.89}, {"member": "4.8 per nm², or 1/2 for each (1×1) cell of the unreconstructed face", "note": "The added atoms lie on the surface, and break none of its back bonds.", "r²SCAN+rVV10": -5.16, "RPBE": -4.62, "rev-vdW-DF2": -4.81}, {"member": "7.2 per nm², or 3/4 for each (1×1) cell of the unreconstructed face", "note": "The added atoms lie on the surface, and break none of its back bonds.", "r²SCAN+rVV10": -4.99, "RPBE": -4.44, "rev-vdW-DF2": -4.65}, {"member": "9.5 per nm², or 1 for each (1×1) cell of the unreconstructed face", "note": "Back bonds broken in the cell: 5. Added atoms that lie beneath a neighbour: 0. Atoms other than H, N, O, S and halogens that lie over 1.2 Å from the starting places that they best match: 1 Zr (up to 5.7 Å; 1 lifted by over 1.5 Å, and at most 2.6). New bonds among the surface's own atoms: 1 Zr–N. Its own record lists a doubt.", "r²SCAN+rVV10": -4.95, "RPBE": -4.39, "rev-vdW-DF2": -4.6}, {"member": "14.3 per nm², or 3/2 for each (1×1) cell of the unreconstructed face", "note": "Back bonds broken in the cell: 9. Added atoms that lie beneath a neighbour: 1. Atoms other than H, N, O, S and halogens that lie over 1.2 Å from the starting places that they best match: 2 Zr (up to 3.0 Å; 1 lifted by over 1.5 Å, and at most 2.6). Its own record lists a doubt.", "r²SCAN+rVV10": -4.77, "RPBE": -4.12, "rev-vdW-DF2": -4.38}, {"member": "19.1 per nm², or 2 for each (1×1) cell of the unreconstructed face", "note": "Back bonds broken in the cell: 17. Added atoms that lie beneath a neighbour: 1. Atoms other than H, N, O, S and halogens that lie over 1.2 Å from the starting places that they best match: 4 Zr (up to 3.0 Å; 2 lifted by over 1.5 Å, and at most 2.4). Its own record lists a doubt.", "r²SCAN+rVV10": -4.58, "RPBE": -3.91, "rev-vdW-DF2": -4.19}, {"member": "28.6 per nm², or 3 for each (1×1) cell of the unreconstructed face", "note": "Back bonds broken in the cell: 28. Added atoms that lie beneath a neighbour: 11. Atoms other than H, N, O, S and halogens that lie over 1.2 Å from the starting places that they best match: 4 Zr (up to 5.0 Å; 4 lifted by over 1.5 Å, and at most 3.9). New bonds among the surface's own atoms: 2 N–N. At least one group is held only by a long bond or hydrogen bond, which the counts of bonds, here and in the removals, can leave out. Formed, and still on the surface: 2 N₂. Its own record lists a doubt.", "r²SCAN+rVV10": -4.34, "RPBE": -3.83, "rev-vdW-DF2": -4.04}], "agreement": {"margin": 0.03, "all methods": {"on_each_member's_sign": {"agree": 8, "disagree": 0}, "on_each_pair's_order": {"agree": 27, "disagree": 0, "too_close_to_tell": 1}}, "RPBE against r²SCAN+rVV10": {"on_each_member's_sign": {"agree": 8, "disagree": 0}, "on_each_pair's_order": {"agree": 27, "disagree": 0, "too_close_to_tell": 1}, "mean_difference": 0.567, "mean_absolute_difference_as_percent_of_the_mean_size": 11.6, "mean_absolute_difference_in_changes_between_members_as_percent_of_their_mean_size": 16.5}, "rev-vdW-DF2 against r²SCAN+rVV10": {"on_each_member's_sign": {"agree": 8, "disagree": 0}, "on_each_pair's_order": {"agree": 27, "disagree": 0, "too_close_to_tell": 1}, "mean_difference": 0.353, "mean_absolute_difference_as_percent_of_the_mean_size": 7.2, "mean_absolute_difference_in_changes_between_members_as_percent_of_their_mean_size": 8.0}}}, {"quantity": "the change of the work function, in eV", "methods_and_checks": [{"for": ["1.2 per nm², or 1/8 for each (1×1) cell of the unreconstructed face", "2.4 per nm², or 1/4 for each (1×1) cell of the unreconstructed face", "4.8 per nm², or 1/2 for each (1×1) cell of the unreconstructed face", "7.2 per nm², or 3/4 for each (1×1) cell of the unreconstructed face"], "about": "r²SCAN+rVV10, on the lowest structures that a search on learned potentials and DFT's relaxations found. A mean or a change counts from the starting surface. RPBE and rev-vdW-DF2 are single points on the r²SCAN+rVV10 structures and lattice, and of those only rev-vdW-DF2 has dispersion. The cell keeps the untreated lattice, so a modified layer can be strained. Energies have no zero-point, thermal or spin–orbit terms, and none is a barrier. These values haven't been checked against measurements."}, {"for": ["9.5 per nm², or 1 for each (1×1) cell of the unreconstructed face", "14.3 per nm², or 3/2 for each (1×1) cell of the unreconstructed face", "19.1 per nm², or 2 for each (1×1) cell of the unreconstructed face", "28.6 per nm², or 3 for each (1×1) cell of the unreconstructed face"], "about": "r²SCAN+rVV10, on the lowest structures that a search on learned potentials and DFT's relaxations found. A mean or a change counts from the starting surface. RPBE and rev-vdW-DF2 are single points on the r²SCAN+rVV10 structures and lattice, and of those only rev-vdW-DF2 has dispersion. The cell keeps the untreated lattice, so a modified layer can be strained. Energies have no zero-point, thermal or spin–orbit terms, and none is a barrier. These values haven't been checked against measurements. A rebuilt layer's shift of levels depends on the structure that its search ended in, which all the methods share. In 76 such layers a second search moved it by a mean 22% (0.24 eV) in r²SCAN+rVV10, and by up to 2 eV, with a change of sign. It moved 78 plain overlayers' shifts by a mean 4%, and seven of those by 0.05 to 0.5 eV."}], "members": [{"member": "1.2 per nm², or 1/8 for each (1×1) cell of the unreconstructed face", "r²SCAN+rVV10": 0.71, "RPBE": 0.76, "rev-vdW-DF2": 0.67}, {"member": "2.4 per nm², or 1/4 for each (1×1) cell of the unreconstructed face", "r²SCAN+rVV10": 1.49, "RPBE": 1.53, "rev-vdW-DF2": 1.39}, {"member": "4.8 per nm², or 1/2 for each (1×1) cell of the unreconstructed face", "r²SCAN+rVV10": 2.95, "RPBE": 2.96, "rev-vdW-DF2": 2.75}, {"member": "7.2 per nm², or 3/4 for each (1×1) cell of the unreconstructed face", "r²SCAN+rVV10": 3.94, "RPBE": 3.9, "rev-vdW-DF2": 3.66}, {"member": "9.5 per nm², or 1 for each (1×1) cell of the unreconstructed face", "note": "Its own record lists a doubt.", "r²SCAN+rVV10": 3.07, "RPBE": 3.08, "rev-vdW-DF2": 2.85}, {"member": "14.3 per nm², or 3/2 for each (1×1) cell of the unreconstructed face", "note": "Its own record lists a doubt.", "r²SCAN+rVV10": 3.63, "RPBE": 3.59, "rev-vdW-DF2": 3.36}, {"member": "19.1 per nm², or 2 for each (1×1) cell of the unreconstructed face", "note": "Its own record lists a doubt.", "r²SCAN+rVV10": 4.35, "RPBE": 4.25, "rev-vdW-DF2": 4.03}, {"member": "28.6 per nm², or 3 for each (1×1) cell of the unreconstructed face", "note": "Its own record lists a doubt.", "r²SCAN+rVV10": 3.19, "RPBE": 3.17, "rev-vdW-DF2": 2.95}], "agreement": {"margin": 0.03, "all methods": {"on_each_member's_sign": {"agree": 8, "disagree": 0}, "on_each_pair's_order": {"agree": 28, "disagree": 0}}, "RPBE against r²SCAN+rVV10": {"on_each_member's_sign": {"agree": 8, "disagree": 0}, "on_each_pair's_order": {"agree": 28, "disagree": 0}, "mean_difference": -0.0112, "mean_absolute_difference_as_percent_of_the_mean_size": 1.3, "mean_absolute_difference_in_changes_between_members_as_percent_of_their_mean_size": 4.1}, "rev-vdW-DF2 against r²SCAN+rVV10": {"on_each_member's_sign": {"agree": 8, "disagree": 0}, "on_each_pair's_order": {"agree": 28, "disagree": 0}, "mean_difference": -0.209, "mean_absolute_difference_as_percent_of_the_mean_size": 7.2, "mean_absolute_difference_in_changes_between_members_as_percent_of_their_mean_size": 7.7}}}, {"quantity": "the energy to take off ZrF(g), in eV", "methods_and_checks": ["r²SCAN+rVV10. Each value is one local removal from the lowest structure that a search found, with ligands from within 5 Å. What stays behind was only relaxed, so a value is an upper bound, and can jump by several eV between members with the atom that was within reach and how well its hole heals. All the methods share those structures, so their agreement doesn't make such a jump a trend in etching. None has been checked against a measurement. RPBE and rev-vdW-DF2 are single points on the r²SCAN+rVV10 structures and lattice, and of those only rev-vdW-DF2 has dispersion. The cell keeps the untreated lattice, so a modified layer can be strained. Energies have no zero-point, thermal or spin–orbit terms, and none is a barrier."], "members": [{"member": "1.2 per nm², or 1/8 for each (1×1) cell of the unreconstructed face", "note": "Bonds cut: 5 Zr–N. It had 1 of its 1 ligand already.", "r²SCAN+rVV10": 8.49, "RPBE": 7.51, "rev-vdW-DF2": 8.66}, {"member": "2.4 per nm², or 1/4 for each (1×1) cell of the unreconstructed face", "note": "Bonds cut: 5 Zr–N. It had 1 of its 1 ligand already.", "r²SCAN+rVV10": 8.36, "RPBE": 7.32, "rev-vdW-DF2": 8.54}, {"member": "4.8 per nm², or 1/2 for each (1×1) cell of the unreconstructed face", "note": "Bonds cut: 5 Zr–N. It had 1 of its 1 ligand already.", "r²SCAN+rVV10": 8.19, "RPBE": 7.08, "rev-vdW-DF2": 8.38}, {"member": "7.2 per nm², or 3/4 for each (1×1) cell of the unreconstructed face", "note": "Bonds cut: 5 Zr–N. It had 1 of its 1 ligand already.", "r²SCAN+rVV10": 7.81, "RPBE": 6.61, "rev-vdW-DF2": 8.01}, {"member": "9.5 per nm², or 1 for each (1×1) cell of the unreconstructed face", "note": "Bonds cut: 5 Zr–N. It had 1 of its 1 ligand already. Its own record lists a doubt.", "r²SCAN+rVV10": 7.95, "RPBE": 6.81, "rev-vdW-DF2": 8.19}, {"member": "14.3 per nm², or 3/2 for each (1×1) cell of the unreconstructed face", "note": "Bonds cut: 5 Zr–F and 1 Zr–N. It had 1 of its 1 ligand already. Its own record lists a doubt.", "r²SCAN+rVV10": 8.04, "RPBE": 7.14, "rev-vdW-DF2": 8.37}, {"member": "19.1 per nm², or 2 for each (1×1) cell of the unreconstructed face", "note": "Bonds cut: 5 Zr–F and 1 Zr–N. It had 1 of its 1 ligand already. Its own record lists a doubt.", "r²SCAN+rVV10": 9.92, "RPBE": 8.84, "rev-vdW-DF2": 10.04}], "agreement": {"margin": 0.03, "all methods": {"on_each_member's_sign": {"agree": 7, "disagree": 0}, "on_each_pair's_order": {"agree": 20, "disagree": 1}}, "RPBE against r²SCAN+rVV10": {"on_each_member's_sign": {"agree": 7, "disagree": 0}, "on_each_pair's_order": {"agree": 20, "disagree": 1}, "mean_difference": -1.06, "mean_absolute_difference_as_percent_of_the_mean_size": 12.7, "mean_absolute_difference_in_changes_between_members_as_percent_of_their_mean_size": 16.7}, "rev-vdW-DF2 against r²SCAN+rVV10": {"on_each_member's_sign": {"agree": 7, "disagree": 0}, "on_each_pair's_order": {"agree": 20, "disagree": 0, "too_close_to_tell": 1}, "mean_difference": 0.204, "mean_absolute_difference_as_percent_of_the_mean_size": 2.4, "mean_absolute_difference_in_changes_between_members_as_percent_of_their_mean_size": 10.2}}}, {"quantity": "the energy to take off ZrF₄(g), in eV", "methods_and_checks": ["r²SCAN+rVV10. Each value is one local removal from the lowest structure that a search found, with ligands from within 5 Å. What stays behind was only relaxed, so a value is an upper bound, and can jump by several eV between members with the atom that was within reach and how well its hole heals. All the methods share those structures, so their agreement doesn't make such a jump a trend in etching. None has been checked against a measurement. RPBE and rev-vdW-DF2 are single points on the r²SCAN+rVV10 structures and lattice, and of those only rev-vdW-DF2 has dispersion. The cell keeps the untreated lattice, so a modified layer can be strained. Energies have no zero-point, thermal or spin–orbit terms, and none is a barrier."], "members": [{"member": "4.8 per nm², or 1/2 for each (1×1) cell of the unreconstructed face", "note": "Bonds cut: 4 Zr–F and 5 Zr–N. It had none of its 4 ligands, and took 4 from other atoms.", "r²SCAN+rVV10": 5.71, "RPBE": 3.86, "rev-vdW-DF2": 5.13}, {"member": "7.2 per nm², or 3/4 for each (1×1) cell of the unreconstructed face", "note": "Bonds cut: 5 Zr–N and 4 Zr–F. It had none of its 4 ligands, and took 4 from other atoms.", "r²SCAN+rVV10": 4.47, "RPBE": 2.47, "rev-vdW-DF2": 3.94}, {"member": "9.5 per nm², or 1 for each (1×1) cell of the unreconstructed face", "note": "Bonds cut: 1 Zr–N and 4 Zr–F. It had 4 of its 4 ligands already. Its own record lists a doubt.", "r²SCAN+rVV10": 4.21, "RPBE": 2.14, "rev-vdW-DF2": 3.59}, {"member": "14.3 per nm², or 3/2 for each (1×1) cell of the unreconstructed face", "note": "Bonds cut: 8 Zr–F and 5 Zr–N. It had 1 of its 4 ligands, but by the net change it left 1 of those behind, and took 4 from other atoms. Its own record lists a doubt.", "r²SCAN+rVV10": 3.83, "RPBE": 0.77, "rev-vdW-DF2": 2.95}, {"member": "19.1 per nm², or 2 for each (1×1) cell of the unreconstructed face", "note": "Bonds cut: 6 Zr–F and 1 Zr–N. It had 4 of its 4 ligands, but by the net change it left 1 of those behind, and took 1 from other atoms. Its own record lists a doubt.", "r²SCAN+rVV10": 3.1, "RPBE": -0.04, "rev-vdW-DF2": 2.21}], "agreement": {"margin": 0.03, "all methods": {"on_each_member's_sign": {"agree": 4, "disagree": 1}, "on_each_pair's_order": {"agree": 10, "disagree": 0}}, "RPBE against r²SCAN+rVV10": {"on_each_member's_sign": {"agree": 4, "disagree": 1}, "on_each_pair's_order": {"agree": 10, "disagree": 0}, "mean_difference": -2.42, "mean_absolute_difference_as_percent_of_the_mean_size": 56.8, "mean_absolute_difference_in_changes_between_members_as_percent_of_their_mean_size": 62.1}, "rev-vdW-DF2 against r²SCAN+rVV10": {"on_each_member's_sign": {"agree": 5, "disagree": 0}, "on_each_pair's_order": {"agree": 10, "disagree": 0}, "mean_difference": -0.7, "mean_absolute_difference_as_percent_of_the_mean_size": 16.4, "mean_absolute_difference_in_changes_between_members_as_percent_of_their_mean_size": 17.4}}}, {"quantity": "the energy to take off NF₃(g), in eV", "methods_and_checks": ["r²SCAN+rVV10. Each value is one local removal from the lowest structure that a search found, with ligands from within 5 Å. What stays behind was only relaxed, so a value is an upper bound, and can jump by several eV between members with the atom that was within reach and how well its hole heals. All the methods share those structures, so their agreement doesn't make such a jump a trend in etching. None has been checked against a measurement. RPBE and rev-vdW-DF2 are single points on the r²SCAN+rVV10 structures and lattice, and of those only rev-vdW-DF2 has dispersion. The cell keeps the untreated lattice, so a modified layer can be strained. Energies have no zero-point, thermal or spin–orbit terms, and none is a barrier."], "members": [{"member": "7.2 per nm², or 3/4 for each (1×1) cell of the unreconstructed face", "note": "Bonds cut: 5 Zr–N and 3 Zr–F. It had none of its 3 ligands, and took 3 from other atoms. With the rest in its lowest known form it would be 15.83 eV in r²SCAN+rVV10.", "r²SCAN+rVV10": 16.22, "RPBE": 13.94, "rev-vdW-DF2": 15.03}, {"member": "9.5 per nm², or 1 for each (1×1) cell of the unreconstructed face", "note": "Bonds cut: 4 Zr–N and 3 Zr–F. It had none of its 3 ligands, and took 3 from other atoms. Its own record lists a doubt.", "r²SCAN+rVV10": 16.54, "RPBE": 14.4, "rev-vdW-DF2": 15.32}, {"member": "14.3 per nm², or 3/2 for each (1×1) cell of the unreconstructed face", "note": "Bonds cut: 4 Zr–N and 6 Zr–F. It had none of its 3 ligands, and took 3 from other atoms. Its own record lists a doubt.", "r²SCAN+rVV10": 13.35, "RPBE": 10.42, "rev-vdW-DF2": 11.66}, {"member": "19.1 per nm², or 2 for each (1×1) cell of the unreconstructed face", "note": "Bonds cut: 3 Zr–N and 6 Zr–F. It had none of its 3 ligands, and took 3 from other atoms. Its own record lists a doubt.", "r²SCAN+rVV10": 11.52, "RPBE": 8.62, "rev-vdW-DF2": 9.8}, {"member": "28.6 per nm², or 3 for each (1×1) cell of the unreconstructed face", "note": "Bonds cut: 1 N–N and 5 Zr–F. It had none of its 3 ligands, and took 3 from other atoms. Its own record lists a doubt.", "r²SCAN+rVV10": 12.95, "RPBE": 10.52, "rev-vdW-DF2": 12.1}], "agreement": {"margin": 0.03, "all methods": {"on_each_member's_sign": {"agree": 5, "disagree": 0}, "on_each_pair's_order": {"agree": 9, "disagree": 1}}, "RPBE against r²SCAN+rVV10": {"on_each_member's_sign": {"agree": 5, "disagree": 0}, "on_each_pair's_order": {"agree": 9, "disagree": 1}, "mean_difference": -2.54, "mean_absolute_difference_as_percent_of_the_mean_size": 18.0, "mean_absolute_difference_in_changes_between_members_as_percent_of_their_mean_size": 16.5}, "rev-vdW-DF2 against r²SCAN+rVV10": {"on_each_member's_sign": {"agree": 5, "disagree": 0}, "on_each_pair's_order": {"agree": 9, "disagree": 1}, "mean_difference": -1.33, "mean_absolute_difference_as_percent_of_the_mean_size": 9.5, "mean_absolute_difference_in_changes_between_members_as_percent_of_their_mean_size": 16.8}}}]}